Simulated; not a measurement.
{"film": "amorphous In–Ga–Zn oxide (In:Ga:Zn = 2:3:1)", "defect": "two H in an oxygen vacancy", "series": "Pairs of H in oxygen vacancies in amorphous In–Ga–Zn oxide (In:Ga:Zn = 2:3:1), from site to site", "method": "Plane-wave PAW DFT in our DFT code, at the one k-point (¼, ¼, ¼) and at the film's own fixed lattice. r²SCAN found the structures, with the middle of a smooth cutoff at 330 eV in the searches and then at 540 eV. HSE06, DD-PBE0 and HISS are single points at those structures, at 510 eV. DD-PBE0 has 1/ε∞ = 0.282 of exact exchange, by the film's calculated ε∞, and HISS is a double range-separated hybrid. An even number of electrons was relaxed without spin, and then tested for a lower magnetic state in r²SCAN, but in the hybrids only at saddles with a narrow gap. \"HSE06, relaxed\" is no single point, but has each structure converged again in HSE06. At each charge DFT relaxed starting structures about the site, and for a full shell that stayed there a learned potential proposed more. The lowest form at the site was taken, which needn't be the lowest in the cell. Where hops were searched, it then settled, step by step, into any lower minimum that it reaches with its electrons kept, either over less than 0.2 eV or, if that minimum is no hop away, by a way no higher than its lowest hop. Values are for the settled form unless they say otherwise. At charge 0 only forms with both H on metals were searched, and others may lie lower. At +2, which was searched less widely, the pair is H₂, or one H on metal with a hydroxyl near it. A hop moves an O or H by over 1.5 Å to another site, or changes what an H is bonded to. It keeps any trapped electrons at every minimum and saddle on its way, and in r²SCAN has a barrier back of at least 0.15 eV. Its barrier is r²SCAN's highest saddle over the start, with no zero-point energy or correction for images. Where it has several, those within 0.1 eV of that one were tested too, and some lower ones, as where its prefactor is large. Its rate adds the waiting time over any of them that lengthens the wait by a quarter or more in some method. An untested one may still be the slowest. A rate is along that one way, and counts no time in any minimum but the start. A hop's end may fall further. A single hop may be undone, so these aren't the activation energies of diffusion. Climbing-image nudged elastic bands (NEBs) ran towards the likeliest neighbouring minima. A saddle was sought at each hump, and any that converged was relaxed down both sides, until saddles, or NEBs with no hump, joined the two ends, or a few rounds had run. The lowest hops found are given, with each sort of end in turn. Rates are from harmonic transition-state theory with quantum modes and no thermal expansion, times Skodje and Truhlar's tunnelling factor for a parabolic barrier. A prefactor is one saddle's rate divided by exp(−barrier/kT), so it includes the zero-point energy, which the barrier leaves out. Every method's rate has r²SCAN's prefactor, in which any other mode within 15 cm⁻¹ of zero counts as 15. The modes are the whole cell's, at the lower cutoff. Structures and charges are r²SCAN's. In, Ga and Zn count as bonded to O within 2.65, 2.35 and 2.5 Å, and to H within 2.45, 2.2 and 2.25. A bond to O is broken or made if it passes that by 0.15 Å on both sides. Coordinates are in Å from the O, the vacant site, the H or the middle of two H.", "film's_making": "The film is modelled by 8 cubic, periodic and stoichiometric cells of 174 atoms, with no surface and no hydrogen of their own. A learned potential cooled each from a melt, at 10 K/ps from 1,900 to 700 K, at no pressure. r²SCAN relaxed the cells to zero pressure, though a cube keeps a shear stress of about 1 GPa, and aged them: it put a vacancy (neutral, and +2) or a proton at each O, or a hydride beside each metal atom, relaxed, undid that and relaxed again, and kept any form that was over 0.04 eV lower with no O–O or metal–metal bond. A wider search can still find lower ones. A sputtered or ALD film isn't made so, and its structure may differ.", "known_errors": "At 34 sites r²SCAN's search was repeated with twice the effort and another seed. Of their 50 lowest barriers, 37 stayed within 0.05 eV. The rest moved by a median of 24%, and three several-fold, mostly as the defect began in another form. At the full cutoff and with opposite finite differences, 12 hops' r²SCAN prefactors moved by 0.08 of a decade (root mean square; 20%), but the harmonic approximation itself wasn't tested. Converged again in cells eight times as large, in r²SCAN at the lower cutoff, 61 barriers moved by 0.10 eV (root mean square; 12% of their mean), and most where the defect rearranges the film widely. Nine more had saddles whose filled level lay over r²SCAN's conduction edge or within 0.3 eV of it, and at least four of those ionised. Even with their electrons kept at the defect, the nine fell by 25% on average (17% in HSE06 at those structures), and two by over 75%. At the same structures, 31 r²SCAN barriers differed in VASP by 0.05 eV (root mean square; 6%). Against the RPA at the same structures, 36 barriers of defects with H were on average 12% lower in r²SCAN, and 7 to 8% in HSE06 and DD-PBE0, while HISS's scattered by 12%. For 24 of bare vacancies, the root mean square difference was 5% in HSE06 and DD-PBE0, 10% in r²SCAN and 14% in HISS.", "lab_check": "We found no measured barrier or rate that is known to be this defect's, so these values are unchecked. Models of films' anneals and transistors' drift that were built on like calculations have missed their tests against measurements.", "cell": {"atoms": "In24 Ga36 Zn12 O102", "side_Å": 12.98, "film's_density_g/cm³": 5.81}, "site": "cell 7, site 124 (InGa2), an O that was chosen at random, apart from its cell's others", "charges": [{"charge": "0", "start": {"vacant_O_site_in_the_perfect_film": {"its_metals_(and_how_many_O_each_has)": "Ga at 1.84 Å (4 O), Ga at 1.87 Å (5 O), In at 2.07 Å (5 O)", "Bader_charge_e": -1.32, "electron's_potential_energy_over_the_mean_at_O_eV": -0.47}, "hydrogen_is": "two H on metals", "hydrogen": [{"nearest_O_Å": 2.445, "its_metals": "In at 1.77 Å (3 O), Ga at 1.85 Å (4 O)", "other_H_Å": 2.189, "Bader_charge_e": -0.42}, {"nearest_O_Å": 2.562, "its_metals": "Ga at 1.55 Å (3 O), In at 2.19 Å (3 O)", "other_H_Å": 2.189, "Bader_charge_e": -0.42}]}, "search": "121 relaxations at neighbouring places, 36 NEBs and 44 saddles", "hops": [{"hop": "H moves among the metals", "saddles_on_the_way": 1, "H_moves_Å": [2.03, 1.39], "film's_change": {"furthest_move": "O by 0.40 Å"}, "saddle": {"its_unstable_mode_moves_most": "H", "hydrogen": [{"nearest_O_Å": 2.021, "its_metals": "In at 1.68 Å (3 O)", "other_H_Å": 1.908, "Bader_charge_e": -0.33}, {"nearest_O_Å": 2.691, "its_metals": "Ga at 1.51 Å (3 O), In at 2.24 Å (3 O)", "other_H_Å": 1.908, "Bader_charge_e": -0.39}], "atoms_within_3.5_Å_of_the_moving_H_xyz": "H 0.00 0.00 0.00; In -0.25 0.28 1.63; H -0.83 1.72 0.02; O 0.99 -1.22 -1.27; Ga -0.67 -0.85 -1.98; Ga 2.25 0.03 -1.72; O -1.49 -1.41 2.04; O -0.80 0.87 -2.65; O -2.10 -1.61 -1.25; O 1.35 -0.36 2.83; O 1.64 2.21 1.77; O 1.80 1.77 -2.12; Ga -1.44 3.09 -0.09; O 3.36 0.50 -0.39; Ga 1.33 -3.02 -0.99; O 0.11 -3.44 0.30; In -1.95 -2.85 0.53", "imaginary_wavenumber_cm⁻¹": 192}, "end": {"hydrogen_is": "two H on metals", "hydrogen": [{"nearest_O_Å": 2.33, "its_metals": "In at 1.71 Å (3 O)", "other_H_Å": 2.283, "Bader_charge_e": -0.35}, {"nearest_O_Å": 2.558, "its_metals": "Ga at 1.54 Å (3 O), In at 2.26 Å (3 O)", "other_H_Å": 2.283, "Bader_charge_e": -0.41}]}, "end_over_the_start_eV": {"r²SCAN": 0.06, "HSE06": 0.01, "DD-PBE0": -0.02, "HISS": -0.09, "HSE06, relaxed": 0.02}, "barrier_eV": {"r²SCAN": 0.25, "HSE06": 0.17, "DD-PBE0": 0.13, "HISS": 0.01, "HSE06, relaxed": 0.18}, "barrier's_range_across_methods": {"eV": 0.24, "percent_of_their_mean": 159}, "zero-point_change_eV": 0.01, "rates": {"100 °C": {"prefactor_THz": 5.2, "log10_of_the_rate_per_second": {"r²SCAN": 9.3, "HSE06": 10.5, "DD-PBE0": 10.9, "HSE06, relaxed": 10.3}, "range_in_decades": 1.6, "H's_rate_over_D's": 1.2}, "250 °C": {"prefactor_THz": 6.6, "log10_of_the_rate_per_second": {"r²SCAN": 10.4, "HSE06": 11.2, "DD-PBE0": 11.5, "HSE06, relaxed": 11.1}, "range_in_decades": 1.1, "H's_rate_over_D's": 1.2}, "400 °C": {"prefactor_THz": 7.5, "log10_of_the_rate_per_second": {"r²SCAN": 11.0, "HSE06": 11.6, "DD-PBE0": 11.9, "HSE06, relaxed": 11.5}, "range_in_decades": 0.9, "H's_rate_over_D's": 1.2}}, "notes": ["No rate is given where the highest saddle counted, with its zero-point energy, is under 2kT, or where it would pass kT/h, as the theory then fails."]}, {"hop": "from two H on metals to H₂", "saddles_on_the_way": 5, "H_moves_Å": [1.88, 2.89], "film's_change": {"furthest_move": "O by 1.98 Å", "move_over_0.5_Å": "5 O and 1 Ga", "bonds_broken": "1 Ga–O", "bonds_made": "2 Ga–O"}, "saddle": {"its_unstable_mode_moves_most": "H", "hydrogen": [{"nearest_O_Å": 2.42, "its_metals": "Ga at 1.65 Å (4 O)", "other_H_Å": 1.032, "Bader_charge_e": -0.32}, {"nearest_O_Å": 2.664, "its_metals": "Ga at 1.82 Å (3 O), In at 2.04 Å (5 O)", "other_H_Å": 1.032, "Bader_charge_e": -0.15}], "atoms_within_3.5_Å_of_the_moving_H_xyz": "H 0.00 0.00 0.00; H -0.32 -0.89 -0.41; Ga -0.15 1.79 0.29; In 1.07 -0.61 1.62; Ga -0.22 -1.61 -1.89; O 1.11 -0.29 -2.40; O -2.02 1.82 0.33; O 2.17 -1.84 -0.14; O 0.43 2.60 -1.36; O -0.28 0.44 3.01; O -0.21 -2.26 2.08; O -1.98 -0.86 -2.33; Ga 1.52 1.58 -2.49; O -3.05 -1.33 0.37; O -1.10 -3.07 -1.10; O 2.73 1.09 1.87; Ga 3.09 -0.83 -1.39", "imaginary_wavenumber_cm⁻¹": 682}, "end": {"hydrogen_is": "H₂", "hydrogen": [{"nearest_O_Å": 1.991, "other_H_Å": 0.741, "Bader_charge_e": 0.03}, {"nearest_O_Å": 2.365, "other_H_Å": 0.741, "Bader_charge_e": -0.07}], "trapped_electrons": {"of_the_highest_filled_level": "Ga with 3 O has 22% (and gains 0.66 e), In with 4 O has 18% (and gains 0.52 e)", "closest_of_those_metals": "Ga–In at 2.73 Å, against 3.33 in the perfect film"}}, "end_over_the_start_eV": {"r²SCAN": 0.17, "HSE06": 0.2, "DD-PBE0": 0.23, "HISS": 0.37, "HSE06, relaxed": 0.2}, "barrier_eV": {"r²SCAN": 1.27, "HSE06": 1.46, "DD-PBE0": 1.55, "HISS": 1.79, "HSE06, relaxed": 1.47}, "barrier's_range_across_methods": {"eV": 0.51, "percent_of_their_mean": 34}, "zero-point_change_eV": -0.12, "rates": {"100 °C": {"prefactor_THz": 2200.0, "log10_of_the_rate_per_second": {"r²SCAN": -1.9, "HSE06": -4.4, "DD-PBE0": -5.5, "HISS": -8.8, "HSE06, relaxed": -4.5}, "range_in_decades": 6.9, "H's_rate_over_D's": 2.1}, "250 °C": {"prefactor_THz": 1100.0, "log10_of_the_rate_per_second": {"r²SCAN": 2.8, "HSE06": 0.9, "DD-PBE0": 0.1, "HISS": -2.2, "HSE06, relaxed": 0.9}, "range_in_decades": 4.9, "H's_rate_over_D's": 1.7}, "400 °C": {"prefactor_THz": 760.0, "log10_of_the_rate_per_second": {"r²SCAN": 5.4, "HSE06": 3.9, "DD-PBE0": 3.3, "HISS": 1.5, "HSE06, relaxed": 3.9}, "range_in_decades": 3.8, "H's_rate_over_D's": 1.5}}}, {"hop": "from two H on metals to one H on metal and a hydroxyl", "saddles_on_the_way": 4, "H_moves_Å": [2.9, 1.18], "film's_change": {"furthest_move": "O by 1.56 Å", "move_over_0.5_Å": "15 O, 4 Ga, 1 Zn and 1 In", "bonds_broken": "2 In–O, 6 Ga–O and 1 Zn–O", "bonds_made": "4 In–O, 2 Ga–O and 1 Zn–O"}, "saddle": {"its_unstable_mode_moves_most": "H", "hydrogen": [{"nearest_O_Å": 1.335, "next_O_Å": 2.5, "between_those_O_Å": 2.8, "nearest_O's_metals": "Ga at 1.91 Å (4 O), Ga at 2.12 Å (4 O), In at 2.37 Å (5 O)", "its_metals": "Ga at 1.95 Å (3 O), Ga at 2.07 Å (4 O), In at 2.37 Å (5 O)", "other_H_Å": 2.39, "Bader_charge_e": 0.13}, {"nearest_O_Å": 2.401, "its_metals": "Ga at 1.82 Å (4 O), In at 1.86 Å (5 O)", "other_H_Å": 2.39, "Bader_charge_e": -0.46}], "atoms_within_3.5_Å_of_the_moving_H_xyz": "H 0.00 0.00 0.00; O 0.24 0.61 1.16; Ga 0.18 -0.60 -1.85; Ga 0.62 1.92 -0.47; In 2.21 -0.58 0.61; H 2.15 0.93 -0.47; O -1.23 2.05 -0.72; O 0.84 -2.04 1.29; Zn -2.61 0.68 -0.57; Ga -1.14 0.72 2.47; O -2.63 -1.22 -0.63; O -0.19 -2.49 -1.67; O -2.67 0.40 1.53; O -1.40 -0.50 -3.00; Ga -1.96 -2.01 -2.08", "imaginary_wavenumber_cm⁻¹": 1442}, "end": {"hydrogen_is": "one H on metal and a hydroxyl", "hydrogen": [{"nearest_O_Å": 0.986, "next_O_Å": 1.7, "between_those_O_Å": 2.66, "nearest_O's_metals": "Ga at 1.89 Å (4 O), Zn at 1.99 Å (4 O)", "other_H_Å": 3.276, "Bader_charge_e": 0.61}, {"nearest_O_Å": 2.459, "its_metals": "In at 1.72 Å (3 O)", "other_H_Å": 3.276, "Bader_charge_e": -0.37}], "trapped_electrons": {"of_the_highest_filled_level": "Ga with 3 O has 21% (and gains 0.78 e), Ga with 3 O has 15% (and gains 0.51 e)", "closest_of_those_metals": "Ga–Ga at 2.49 Å, against 3.35 in the perfect film"}}, "end_over_the_start_eV": {"r²SCAN": 0.56, "HSE06": 0.37, "DD-PBE0": 0.36, "HISS": 0.32, "HSE06, relaxed": 0.36}, "barrier_eV": {"r²SCAN": 2.66, "HSE06": 2.74, "DD-PBE0": 2.82, "HISS": 3.12, "HSE06, relaxed": 2.69}, "barrier's_range_across_methods": {"eV": 0.46, "percent_of_their_mean": 16}, "zero-point_change_eV": -0.13, "rates": {"100 °C": {"prefactor_THz": 35000.0, "log10_of_the_rate_per_second": {"r²SCAN": -19.4, "HSE06": -20.4, "DD-PBE0": -21.5, "HISS": -25.6, "HSE06, relaxed": -19.7}, "range_in_decades": 6.2, "H's_rate_over_D's": 7.4}, "250 °C": {"prefactor_THz": 5400.0, "log10_of_the_rate_per_second": {"r²SCAN": -9.9, "HSE06": -10.6, "DD-PBE0": -11.4, "HISS": -14.4, "HSE06, relaxed": -10.2}, "range_in_decades": 4.4, "H's_rate_over_D's": 2.7}, "400 °C": {"prefactor_THz": 2900.0, "log10_of_the_rate_per_second": {"r²SCAN": -4.5, "HSE06": -5.0, "DD-PBE0": -5.6, "HISS": -7.9, "HSE06, relaxed": -4.7}, "range_in_decades": 3.4, "H's_rate_over_D's": 2.1}}, "notes": ["Its prefactor is unusually large, as the modes are much softer at the saddle. The harmonic rate may be too high, or another of its saddles may limit it."]}]}], "note_on_the_runs": "A run of rough relaxations has up to four, with the time of all and the steps of the longest.", "run_times": ["rough r²SCAN relaxations of a search, in our DFT code, 32 runs (175 atoms): 411 to 2,203 s each on 4 vCPUs (AMD EPYC, Intel Xeon).", "rough r²SCAN bands, with their saddles and descents, in our DFT code, 17 runs (175 atoms): 425 to 1,832 s each on 8 vCPUs (AMD EPYC, Intel Xeon).", "rough r²SCAN bands, with their saddles and descents, in our DFT code, 19 runs (175 atoms): 428 to 5,420 s each on 4 vCPUs (AMD EPYC, Intel Xeon).", "r²SCAN saddle search and single point, in our DFT code, 3 runs (175 atoms): 376 to 712 s each on 8 vCPUs (Intel Xeon).", "single points in HSE06, DD-PBE0, HISS, with the search for lower states, in our DFT code, 6 runs (175 atoms): 41 to 110 s each on one H100.", "HSE06 saddle search and single point, in our DFT code, 3 runs (175 atoms): 32 to 53 s each on one H100.", "r²SCAN relaxation and single point, in our DFT code, 3 runs (175 atoms): 275 to 716 s each on 8 vCPUs (AMD EPYC, Intel Xeon).", "HSE06 relaxation and single point, in our DFT code, 3 runs (175 atoms): 26 to 28 s each on one H100.", "the whole cell's rough r²SCAN force constants, by finite differences, in our DFT code, 4 runs (175 atoms): 211 to 237 s each on one H100."]}